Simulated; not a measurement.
{"formula": "RaTa2O6", "space_group": "Pbam", "property": "band gap", "method": {"name": "HSE06, without phonons or spin–orbit coupling, but for the values that name the coupling", "program": "dft"}, "notes": ["The change that spin–orbit coupling makes to the gap is from HSE06 made self-consistent with it.", "Coordinates of k are in the reciprocal axes of the conventional cell.", "The remaining notes are on the crystal's structure and ground state.", "Nearly all the compounds of Ra from which the hull is built are copies of like elements' compounds, so a missing competing phase is likelier than usual."], "structure": {"cell": {"a": 6.213, "b": 10.467, "c": 3.933}, "sites": [["Ra", "2a", 0, 0, 0], ["Ta", "4h", 0.0471, 0.3496, 0.5], ["O", "4g", 0.0788, 0.3442, 0], ["O", "4h", 0.1291, 0.7997, 0.5], ["O", "4h", 0.1913, 0.5337, 0.5]], "relaxed_in": "r²SCAN", "starting_structure": "a guess, made by putting other elements into another crystal's structure, with its cell estimated from like compounds, by learned potentials and a fit to DFT's volumes"}, "values": {"band_gap_eV": 4.31, "gap_type": "indirect", "valence_top_at": "zone-boundary point k = (0, 0, 0.5)", "conduction_bottom_at": "Γ", "least_direct_gap_eV": 4.94, "least_direct_gap_at": "Γ", "band_gap_with_spin_orbit_eV": 4.29, "least_direct_gap_with_spin_orbit_eV": 4.83}, "ground_state": {"method": "r²SCAN", "program": "dft", "energy_above_hull_meV_per_atom": 0, "band_gap_eV": 3.32, "band_gap_with_spin_orbit_eV": 3.3, "magnetic_order": "none"}, "notes_on_the_results": {"notes": ["The remaining notes are on the crystal's structure and ground state.", "The crystal's relaxation began in space group P2_1/c with 18 atoms in the primitive cell, and ended within 0.03 Å of the higher symmetry of space group Pbam."], "on_the_method": {"known_error": "In our tests on 35 oxides of early transition metals to which it gave over 4 eV, HSE06's gap was always wider than the measured one, mostly an edge of absorption, by 1.0 eV on average."}}, "run_times": {"this_property": ["HSE06 single point with band energies (18 atoms, 30 k-points, bands at 6 k-points): 25 s on 32 vCPUs (Intel Xeon).", "HSE06 single point with band energies (18 atoms, 20 k-points, bands at 1 k-point): 19 s on 16 vCPUs (Intel Xeon).", "HSE06+SOC single point with band energies (18 atoms, 20 k-points, bands at 1 k-point): 5.3 min on 32 vCPUs (Intel Xeon).", "Together these used 3.1 vCPU-hours."]}}